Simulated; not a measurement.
{"formula": "Ti2Rh5Au", "space_group": "Pbam", "property": "plasma frequency and Fermi velocity", "method": {"name": "r²SCAN", "program": "The DFT code and BoltzTraP2 26.3.1", "known_error": "In our tests on 28 metals, its plasma frequencies missed the measured ones by 13% in the median and were mostly too high, most of all in the magnets Fe and FeSn, at 1.7 and 2.6 times the measured."}, "notes": ["BoltzTraP2 interpolated the bands from 1080 irreducible k-points. The sums over the Fermi surface are at 300 K, without spin–orbit coupling. The plasma frequency is Drude's, unscreened. All electrons are taken to have one mean free path λ, which isn't calculated. Correlations that make electrons heavier are left out."], "values": {"plasma_frequency_eV": 4.31, "rms_fermi_velocity_1e5_m_per_s": 4.0, "resistivity_times_mean_free_path_1e-16_ohm_m2": 11.3, "lowest_plasma_frequency_eV": 3.59, "highest_plasma_frequency_eV": 4.79, "resistivity_times_mean_free_path_along_best_axis_1e-16_ohm_m2": 9.24, "resistivity_times_mean_free_path_along_worst_axis_1e-16_ohm_m2": 15.1}, "structure": {"cell": {"a": 5.435, "b": 10.884, "c": 3.881}, "sites": [["Ti", "4g", 0.2304, 0.1318, 0], ["Rh", "2b", 0, 0, 0.5], ["Rh", "4g", 0.2485, 0.3724, 0], ["Rh", "4h", 0.0051, 0.7534, 0.5], ["Au", "2d", 0, 0.5, 0.5]], "relaxed_in": "r²SCAN", "starting_structure": "a guess, made by putting other elements into another crystal's structure, and relaxing or resizing it with learned potentials"}, "ground_state": {"method": "r²SCAN", "program": "dft", "energy_above_hull_meV_per_atom": 0, "magnetic_order": "none"}, "notes_on_the_results": {"notes": ["The plasma frequency is 4.79 eV along c, 4.45 along a and 3.59 along b, with a root mean square of 4.31. On their own k-mesh, these sums have 0.64 states per eV and atom at the Fermi level.", "The resistivity times λ is 9.24 × 10⁻¹⁶ Ω m² along c, 10.9 along a and 15.1 along b, with a harmonic mean of 11.3."]}, "run_times": {"this_property": ["r²SCAN single point with band energies, 8 runs (16 atoms, 210 k-points): from 12 s (bands at 64 k-points) to 43 s (bands at 320 k-points) on 16 vCPUs, summing to 3.9 min.", "BoltzTraP2, band interpolation and Boltzmann transport, 4 runs (16 atoms): from 4 s (11 bands, 64 irreducible k-points) to 10 s (12 bands, 1,080 irreducible k-points) on 4 vCPUs (AMD EPYC), summing to 23 s.", "Together these used 63 vCPU-minutes."]}}